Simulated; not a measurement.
{"formula": "La3Mg2RuO9", "space_group": "P2_1/c", "property": "magnetic ground state among collinear orders", "method": {"name": "r²SCAN", "program": "dft", "known_error": "On insulators without a U in our tests, it told rightly whether a magnet has a net moment or is an antiferromagnet in 124 of 135, missed measured ordered moments by 0.4 μB on average, and gave an order to 9 of 22 that really have none. Its competing phases and elements may have used any of our builds. Put on one zero, their energies agreed within 0.13 meV per atom in nine of ten, but about one magnetic run in fifty ended in another state."}, "notes": ["The moments are spins alone, and a site's is that within a sphere whose radius is about 0.4 of its atom's shortest bond. That holds only a third to three quarters of a 4d or 5d ion's spin.", "A label such as O2 counts that element's sites, in the structure's order."], "caution": "Some of these results are doubtful; see the notes after them.", "structure": {"cell": {"a": 7.903, "b": 5.634, "c": 18.471, "beta": 115.27}, "sites": [["La", "4e", 0.0805, 0.0409, 0.8427], ["La", "4e", 0.2304, 0.5446, 0.9962], ["La", "4e", 0.4044, 0.0333, 0.1609], ["Mg", "2a", 0, 0, 0], ["Mg", "2b", 0.5, 0, 0], ["Mg", "4e", 0.168, 0.0057, 0.6689], ["Ru", "4e", 0.3318, 0.4997, 0.8325], ["O", "4e", 0.0316, 0.7037, 0.0724], ["O", "4e", 0.0636, 0.0147, 0.3035], ["O", "4e", 0.0659, 0.2053, 0.1003], ["O", "4e", 0.2781, 0.5264, 0.5236], ["O", "4e", 0.282, 0.7061, 0.7401], ["O", "4e", 0.3127, 0.2194, 0.7675], ["O", "4e", 0.3585, 0.7211, 0.4], ["O", "4e", 0.3776, 0.2024, 0.4248], ["O", "4e", 0.4008, 0.0165, 0.6412]], "relaxed_in": "r²SCAN", "starting_structure": "a guess, made by putting other elements into another crystal's structure, and relaxing or resizing it with learned potentials"}, "values": {"magnetic_order": "antiferromagnetic", "kind_of_order_is_decided_in_this_method": true, "net_moment_μB_per_formula_unit": 0.0, "site_moments_μB": {"Ru": [1.56, -1.56], "O2": [0.12, -0.12], "O5": [0.12, -0.12], "O6": [0.12, -0.12], "O7": [0.11, -0.11], "O8": [0.13, -0.13], "O9": [0.11, -0.11]}, "list_of_orders": [{"order": "the ground state's order (spins opposed in 3/5 of the Ru–Ru pairs at 5.58 Å and all at 5.63 Å)", "energy_meV_per_magnetic_atom": -13.6}, {"order": "spins opposed in 2/5 of the Ru–Ru pairs at 5.58 Å and all at 5.63 Å", "energy_meV_per_magnetic_atom": -12.4}, {"order": "spins opposed in all of the Ru–Ru pairs at 5.58 Å and none at 5.63 Å", "energy_meV_per_magnetic_atom": -9.7}, {"order": "spins opposed in 4/5 of the Ru–Ru pairs at 5.58 Å and none at 5.63 Å", "energy_meV_per_magnetic_atom": -8.3}, {"order": "parallel spins", "energy_meV_per_magnetic_atom": 0}]}, "ground_state": {"method": "r²SCAN", "program": "dft", "energy_above_hull_meV_per_atom": 0}, "notes_on_the_results": {"notes": ["By their coarse meshes of k-points, the list's energies can be several meV off.", "Spins are opposed in 3/5 of the Ru–Ru pairs at 5.58 Å and in all at 5.63 Å.", "This is the lowest state found from 12 collinear starts. The list's distances and energies, per Ru, are from rougher runs with fewer k-points, on the structure relaxed from parallel spins. With the full k-points, and relaxed only where that promised a gain, this state lies 13.3 meV per Ru below parallel spins. Relaxing this order promised next to no gain, so its structure is the one to which the parallel start relaxed. The list leaves out further states, from −6.5 up.", "Without a U, the gap in r²SCAN of a compound with moments on an open d shell can be several times too narrow.", "The ground state leaves out spin–orbit coupling, which is strong on Ru, and can change or remove the moments, and with them the order and any gap."]}}